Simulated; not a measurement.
{"series": "Thermal ALD on Mo(321) with NH3", "what_changes": "the metal's precursor", "about": "These values are gathered from the members' own records, and the series may have further members that aren't given here. A pair of members is compared in the methods that have both. The methods disagree on it if two put it in opposite orders, each by more than any stated margin, and it's otherwise too close to tell if one is within that margin. Signs are counted likewise. A percentage is null where the mean size is within the margin. Agreement between methods doesn't show that they're right.", "quantities": [{"quantity": "the lowest temperature at which the film grows, limited or not, in K", "methods_and_checks": ["Our own mean-field simulations of thermal ALD on one face of the film, every 25 °C from 50 to 650 °C, with rate constants from plane-wave DFT: rev-vdW-DF2's structures and vibrations, and each functional's single points. Doses are 10 Pa of the precursor for 2 s and 100 Pa of each co-reactant for 10 s. optB88-vdW is close kin to rev-vdW-DF2, and RPBE has no dispersion, which can give a molecule a false barrier to landing. The model has only the film's own surface and buries free carbon only where a quantity says so, so it can miss the decomposition that ends a real window. It assumes that by-products never return, so that an uphill cycle can run, that a dose of Si or B limits itself, and that just one layer of a compound film can react in a cycle, and mixes freely. It also assumes that H and a co-reactant's own species don't crowd the precursor's, though in DFT's layers they do. Many windows rest on that, so a note gives rev-vdW-DF2's value with shared crowding where it differs. Each cycle has its own list of steps, whose choice can change a carbon-bearing precursor's growth hundreds of times, and decide whether there is any. A full layer can jam, since a step's products need their whole size in it, which can give a false lack of growth. Growth can be very sensitive to those sizes: making one residue 7% smaller cut one cycle's a hundredfold, and giving fragments that differ only in H their own sizes, in place of one, moved some onsets by over 200 K, in several functionals alike. Growth counts as the film's where it's near its composition, the precursor doesn't go on depositing with its residues, and no one foreign solid stays favoured, with over one atom a nm² of its foreign elements on the face, through all the doses (in unlimited growth, the precursor's) of the last cycle, or of most of the last ones where they swing. One usually is after some dose, so a real film may be impure. Growth doesn't count as self-limited where a longer dose of the precursor, or of a co-reactant with Al or Zn, was found to raise the deposit steeply, to several layers. All four functionals put every checked deposition from a halide, a carbonyl or RuO4 too far uphill, by about half of its enthalpy's mean size, so a lack of growth, or etching, may be false even where they agree. This model missed our pass mark against published processes (70% of each outcome right, and temperatures within 50 K, better than guessing their median and 75% in order). So did an earlier version, whose cases guided its changes. It ran at its own doses, on flat faces, and is fitted to no case, but wasn't built blind to any. Growth counted, self-limited or not, at any temperature that the paper tried, unless one foreign solid stayed favoured. The figures are rev-vdW-DF2's. Its new cases are too few for a pass. Of 6 processes that grew the metal, it grew it in 3, but all of those are just old cases with one more dose. In 6 that grew an oxide or a nitride, it grew no metal, but nothing else either. For 7 precursors, its temperatures of decomposition were a mean 219 K from the published ones (42% of the absolute temperature; +162 K with its sign), or 120 K (23%; +40 K) if their carbon can become graphite, against 85 K for guessing their median. Many of the published ones are only upper bounds, and one is disputed. On the old cases, which are no test of the changes, it grew the metal in 19 of the 24 that did (RPBE in 4, and rev-vdW-DF2 in 2 if every adsorbate crowds every other), and wrongly in 3 of the 11 that didn't. It was off by 78 K (16%; +58 K) in 18 lowest reported temperatures of growth, against 47 K for guessing, and by 267 K (50%; +255 K) in 8 of decomposition, or 126 K (24%; +37 K) with graphite, against 86 K. Temperatures outside 50 to 650 °C count as those ends, and without graphite 9 of the 15 precursors didn't decompose below 650 °C. Most of the processes that grew the metal burn the ligands of Ru, Rh or Ir, and none confirms the model's growth from a chloride, or of a silicide or an aluminide. The model also missed our pass mark on published processes for Co, Cu, Ni, Pt, W and four nitrides, with no silicide or aluminide among them. They were listed beforehand, but the model was then changed after runs on closely related cycles, and a few weren't calculated. In rev-vdW-DF2 it grew the metal in 13 of 15 that did (7 if every adsorbate crowds every other, and 4 in RPBE), though two of those were only a Cu precursor's own decomposition. The count stayed at 13 until more of nitrogen's steps were added, which made it 14, but that came after these results had been seen, so the gain is no test. It grew the metal in just 2 of 12 more that had been set aside as poorer tests. It grew a conducting nitride in 2 of 10 that did, and only from 450 °C. Of 28 that gave an oxide, another nitride or nothing, it wrongly grew the conductor in 11 (4 with that crowding), and nothing in 14. With O₂ or O₃ as the only co-reactant, all 12 processes of Co, Cu, Ni and W really gave oxides, but it gave the metal in 7. It was off by a mean 122 K (23% of the absolute temperature; +89 K with its sign) in 11 lowest reported temperatures of growth, most of all on the nitrides, against 79 K for guessing their median. In 11 temperatures of decomposition, many only bounds and none on Cu or Ni, it was off by 264 K (51%; +264 K), or 135 K (26%; +84 K) with graphite, against 66 K. Those figures count as 650 °C the 2 that didn't grow below that, and the 7 that didn't decompose (1 with graphite)."], "members": [{"member": "Mo((CH3)3CN)2(N(CH3)2)2", "note": "None up to 923 K in rev-vdW-DF2, r²SCAN+rVV10, optB88-vdW and RPBE. In the model all sites are alike, and each fragment and top has the best place that was found, so on this face every site can act as the step's edge, and the terraces have no paths of their own. The precursor's carbon has no sink in the model's main runs, so any that stays shuts the face, and limits the growth by assumption. A lack of deposition by the precursor alone, or a window's upper end, is therefore no sign that it's stable. In the other limit, if its carbon can also become graphite with no barrier, which may be too easy, the precursor alone first goes on depositing at 325 °C in rev-vdW-DF2. Only bare C atoms and chains become graphite, so any other fragments can jam the face, and delay that by over 100 K. Near or below the simulated amounts of C* and N*, DFT's layers rebuild the face or react, so their saturation is unsure, and a real face may go on reacting."}, {"member": "Mo(C6H6)2", "note": "None up to 923 K in rev-vdW-DF2, r²SCAN+rVV10, optB88-vdW and RPBE. The cycles already deposit from 923 K in rev-vdW-DF2 (solid MoC), and only the favouring of that solid keeps this from counting. How much of it would form wasn't calculated. In the model all sites are alike, and each fragment and top has the best place that was found, so on this face every site can act as the step's edge, and the terraces have no paths of their own. As the precursor lands, a ligand already lets go of much of its hold on the metal, so its binding includes that, and its first barriers aren't those of the whole molecule. Whether a search finds such a form is partly chance, and can make similar precursors' binding differ by over 2 eV. The precursor's carbon has no sink in the model's main runs, so any that stays shuts the face, and limits the growth by assumption. A lack of deposition by the precursor alone, or a window's upper end, is therefore no sign that it's stable. In the other limit, if its carbon can also become graphite with no barrier, which may be too easy, the precursor alone first goes on depositing at 150 °C in rev-vdW-DF2. Only bare C atoms and chains become graphite, so any other fragments can jam the face, and delay that by over 100 K. Near or below the simulated amounts of C* and N*, DFT's layers rebuild the face or react, so their saturation is unsure, and a real face may go on reacting."}, {"member": "Mo(CH2CHCH2)Cp(CO)2", "note": "None up to 923 K in rev-vdW-DF2, r²SCAN+rVV10, optB88-vdW and RPBE. How much of it would form wasn't calculated. In the model all sites are alike, and each fragment and top has the best place that was found, so on this face every site can act as the step's edge, and the terraces have no paths of their own. As the precursor lands, a ligand already lets go of much of its hold on the metal, so its binding includes that, and its first barriers aren't those of the whole molecule. Whether a search finds such a form is partly chance, and can make similar precursors' binding differ by over 2 eV. The precursor's carbon has no sink in the model's main runs, so any that stays shuts the face, and limits the growth by assumption. A lack of deposition by the precursor alone, or a window's upper end, is therefore no sign that it's stable. In the other limit, if its carbon can also become graphite with no barrier, which may be too easy, the precursor alone first goes on depositing at 150 °C in rev-vdW-DF2. Only bare C atoms and chains become graphite, so any other fragments can jam the face, and delay that by over 100 K. Near or below the simulated amounts of C* and N*, DFT's layers rebuild the face or react, so their saturation is unsure, and a real face may go on reacting."}, {"member": "Mo(CO)6", "note": "None up to 923 K in rev-vdW-DF2, r²SCAN+rVV10, optB88-vdW and RPBE. How much of it would form wasn't calculated. In the model all sites are alike, and each fragment and top has the best place that was found, so on this face every site can act as the step's edge, and the terraces have no paths of their own. The precursor's carbon has no sink in the model's main runs, so any that stays shuts the face, and limits the growth by assumption. A lack of deposition by the precursor alone, or a window's upper end, is therefore no sign that it's stable. In the other limit, if its carbon can also become graphite with no barrier, which may be too easy, the precursor alone first goes on depositing at 100 °C in rev-vdW-DF2. Only bare C atoms and chains become graphite, so any other fragments can jam the face, and delay that by over 100 K. Only thresholds tell the two apart, so it may still rise in step with the dose. Near or below the simulated amounts of C* and N*, DFT's layers rebuild the face or react, so their saturation is unsure, and a real face may go on reacting."}, {"member": "Mo(N(CH3)2)4", "note": "None up to 923 K in rev-vdW-DF2, r²SCAN+rVV10, optB88-vdW and RPBE. In the model all sites are alike, and each fragment and top has the best place that was found, so on this face every site can act as the step's edge, and the terraces have no paths of their own. The precursor's carbon has no sink in the model's main runs, so any that stays shuts the face, and limits the growth by assumption. A lack of deposition by the precursor alone, or a window's upper end, is therefore no sign that it's stable. In the other limit, if its carbon can also become graphite with no barrier, which may be too easy, the precursor alone first goes on depositing at 300 °C in rev-vdW-DF2. Only bare C atoms and chains become graphite, so any other fragments can jam the face, and delay that by over 100 K. Near or below the simulated amounts of C* and N*, DFT's layers rebuild the face or react, so their saturation is unsure, and a real face may go on reacting."}, {"member": "Mo(PhEt)2", "note": "None up to 923 K in rev-vdW-DF2, r²SCAN+rVV10 and optB88-vdW. Perhaps lower in RPBE. How much of it would form wasn't calculated. In the model all sites are alike, and each fragment and top has the best place that was found, so on this face every site can act as the step's edge, and the terraces have no paths of their own. As the precursor lands, a ligand already lets go of much of its hold on the metal, so its binding includes that, and its first barriers aren't those of the whole molecule. Whether a search finds such a form is partly chance, and can make similar precursors' binding differ by over 2 eV. The precursor's carbon has no sink in the model's main runs, so any that stays shuts the face, and limits the growth by assumption. A lack of deposition by the precursor alone, or a window's upper end, is therefore no sign that it's stable. Only bare C atoms and chains become graphite, so any other fragments can jam the face, and delay that by over 100 K. Growth counts as self-limited at 525 °C in RPBE, though it's unlimited at a lower temperature. Only thresholds tell the two apart, so it may still rise in step with the dose. Near or below the simulated amounts of C* and N*, DFT's layers rebuild the face or react, so their saturation is unsure, and a real face may go on reacting."}, {"member": "MoCl4", "note": "None up to 923 K in rev-vdW-DF2, r²SCAN+rVV10, optB88-vdW and RPBE. In the model all sites are alike, and each fragment and top has the best place that was found, so on this face every site can act as the step's edge, and the terraces have no paths of their own. Up to 400 °C the film is etched as MoCl3 in only some functionals (325 to 400 °C in RPBE), so that may be their error. At 325 °C that gas's vapour pressure is about 1e-6 Pa in rev-vdW-DF2, 1e-6 Pa in r²SCAN+rVV10, 1e-7 Pa in optB88-vdW and 1e7 Pa in RPBE. Near or below the simulated amounts of N*, DFT's layers rebuild the face or react, so their saturation is unsure, and a real face may go on reacting."}, {"member": "MoCl5", "note": "None up to 923 K in rev-vdW-DF2, r²SCAN+rVV10, optB88-vdW and RPBE. In the model all sites are alike, and each fragment and top has the best place that was found, so on this face every site can act as the step's edge, and the terraces have no paths of their own. Up to 400 °C the film is etched as MoCl4 in only some functionals (250 to 400 °C in RPBE), so that may be their error. Near or below the simulated amounts of N*, DFT's layers rebuild the face or react, so their saturation is unsure, and a real face may go on reacting."}, {"member": "MoCp(CO)2(NO)", "note": "None up to 923 K in rev-vdW-DF2, r²SCAN+rVV10, optB88-vdW and RPBE. The cycles already deposit from 723 K in rev-vdW-DF2 (solid C), 723 K in r²SCAN+rVV10 (solid C) and 698 K in optB88-vdW (solid C), and only the favouring of that solid keeps this from counting. How much of it would form wasn't calculated. In the model all sites are alike, and each fragment and top has the best place that was found, so on this face every site can act as the step's edge, and the terraces have no paths of their own. The precursor's carbon has no sink in the model's main runs, so any that stays shuts the face, and limits the growth by assumption. A lack of deposition by the precursor alone, or a window's upper end, is therefore no sign that it's stable. In the other limit, if its carbon can also become graphite with no barrier, which may be too easy, the precursor alone first goes on depositing at 525 °C in rev-vdW-DF2. Only bare C atoms and chains become graphite, so any other fragments can jam the face, and delay that by over 100 K. Near or below the simulated amounts of C* and N*, DFT's layers rebuild the face or react, so their saturation is unsure, and a real face may go on reacting."}, {"member": "MoF6", "note": "None up to 923 K in RPBE. With shared crowding, 773 K. At 425 °C rev-vdW-DF2 favours solid Mo2N after NH3, by 0.04 eV an atom. The model keeps such atoms on top, for another dose to remove, so a real film may be less pure, or that solid. In the model all sites are alike, and each fragment and top has the best place that was found, so on this face every site can act as the step's edge, and the terraces have no paths of their own. Up to 400 °C the film is etched as MoF5 in only some functionals (350 °C in rev-vdW-DF2; 325 to 400 °C in optB88-vdW; 250 to 375 °C in RPBE), so that may be their error. Up to 400 °C the film is etched as MoF4 in only some functionals (400 °C in RPBE), so that may be their error. Near or below the simulated amounts of N*, DFT's layers rebuild the face or react, so their saturation is unsure, and a real face may go on reacting.", "rev-vdW-DF2": 698.0, "r²SCAN+rVV10": 723.0, "optB88-vdW": 723.0}, {"member": "MoH2Cp2", "note": "None up to 923 K in rev-vdW-DF2, r²SCAN+rVV10, optB88-vdW and RPBE. How much of it would form wasn't calculated. In the model all sites are alike, and each fragment and top has the best place that was found, so on this face every site can act as the step's edge, and the terraces have no paths of their own. As the precursor lands, a ligand already lets go of much of its hold on the metal, so its binding includes that, and its first barriers aren't those of the whole molecule. Whether a search finds such a form is partly chance, and can make similar precursors' binding differ by over 2 eV. The precursor's carbon has no sink in the model's main runs, so any that stays shuts the face, and limits the growth by assumption. A lack of deposition by the precursor alone, or a window's upper end, is therefore no sign that it's stable. In the other limit, if its carbon can also become graphite with no barrier, which may be too easy, the precursor alone first goes on depositing at 150 °C in rev-vdW-DF2. Only bare C atoms and chains become graphite, so any other fragments can jam the face, and delay that by over 100 K. Near or below the simulated amounts of C* and N*, DFT's layers rebuild the face or react, so their saturation is unsure, and a real face may go on reacting."}, {"member": "MoO2(acac)2", "note": "None up to 923 K in rev-vdW-DF2, r²SCAN+rVV10, optB88-vdW and RPBE. How much of it would form wasn't calculated. In the model all sites are alike, and each fragment and top has the best place that was found, so on this face every site can act as the step's edge, and the terraces have no paths of their own. As the precursor lands, a ligand already lets go of much of its hold on the metal, so its binding includes that, and its first barriers aren't those of the whole molecule. Whether a search finds such a form is partly chance, and can make similar precursors' binding differ by over 2 eV. The precursor's carbon has no sink in the model's main runs, so any that stays shuts the face, and limits the growth by assumption. A lack of deposition by the precursor alone, or a window's upper end, is therefore no sign that it's stable. In the other limit, if its carbon can also become graphite with no barrier, which may be too easy, the precursor alone first goes on depositing at 500 °C in rev-vdW-DF2. Only bare C atoms and chains become graphite, so any other fragments can jam the face, and delay that by over 100 K. Near or below the simulated amounts of C* and N*, DFT's layers rebuild the face or react, so their saturation is unsure, and a real face may go on reacting."}, {"member": "MoO2Br2", "note": "None up to 923 K in rev-vdW-DF2, r²SCAN+rVV10, optB88-vdW and RPBE. In the model all sites are alike, and each fragment and top has the best place that was found, so on this face every site can act as the step's edge, and the terraces have no paths of their own. Near or below the simulated amounts of N* and O*, DFT's layers rebuild the face or react, so their saturation is unsure, and a real face may go on reacting."}, {"member": "MoO2Cl2", "note": "None up to 923 K in rev-vdW-DF2, r²SCAN+rVV10, optB88-vdW and RPBE. In the model all sites are alike, and each fragment and top has the best place that was found, so on this face every site can act as the step's edge, and the terraces have no paths of their own. Near or below the simulated amounts of N* and O*, DFT's layers rebuild the face or react, so their saturation is unsure, and a real face may go on reacting."}, {"member": "MoO2I2", "note": "None up to 923 K in rev-vdW-DF2, r²SCAN+rVV10, optB88-vdW and RPBE. In RPBE it may lie at a temperature above 673 K whose equations couldn't be integrated. In the model all sites are alike, and each fragment and top has the best place that was found, so on this face every site can act as the step's edge, and the terraces have no paths of their own. MoO3 leaves as fast as its vapour pressure in the model allows at 650 °C in rev-vdW-DF2. That rate is an upper bound, and the pressure can be several powers of ten off, so any etching, onset or end of growth there is unsure. In rev-vdW-DF2 MoO2I2's dose is over 10,000 times its vapour pressure at 50 to 75 °C, so it would probably just condense there. The model doesn't let it, so any growth there may be false. Near or below the simulated amounts of N* and O*, DFT's layers rebuild the face or react, so their saturation is unsure, and a real face may go on reacting."}, {"member": "MoOCl4", "note": "None up to 923 K in rev-vdW-DF2, r²SCAN+rVV10, optB88-vdW and RPBE. In the model all sites are alike, and each fragment and top has the best place that was found, so on this face every site can act as the step's edge, and the terraces have no paths of their own. Up to 400 °C the film is etched as MoOCl3 in only some functionals (225 to 400 °C in RPBE), so that may be their error. Up to 400 °C the film is etched as MoO2Cl2 in only some functionals (200 °C in RPBE), so that may be their error. Near or below the simulated amounts of N* and O*, DFT's layers rebuild the face or react, so their saturation is unsure, and a real face may go on reacting."}]}, {"quantity": "the lowest temperature at which the precursor by itself goes on depositing its metal, or a carbide, nitride, oxide or phosphide of it, in K", "methods_and_checks": ["Our own mean-field simulations of thermal ALD on one face of the film, every 25 °C from 50 to 650 °C, with rate constants from plane-wave DFT: rev-vdW-DF2's structures and vibrations, and each functional's single points. Doses are 10 Pa of the precursor for 2 s and 100 Pa of each co-reactant for 10 s. optB88-vdW is close kin to rev-vdW-DF2, and RPBE has no dispersion, which can give a molecule a false barrier to landing. The model has only the film's own surface and buries free carbon only where a quantity says so, so it can miss the decomposition that ends a real window. It assumes that by-products never return, so that an uphill cycle can run, that a dose of Si or B limits itself, and that just one layer of a compound film can react in a cycle, and mixes freely. It also assumes that H and a co-reactant's own species don't crowd the precursor's, though in DFT's layers they do. Many windows rest on that, so a note gives rev-vdW-DF2's value with shared crowding where it differs. Each cycle has its own list of steps, whose choice can change a carbon-bearing precursor's growth hundreds of times, and decide whether there is any. A full layer can jam, since a step's products need their whole size in it, which can give a false lack of growth. Growth can be very sensitive to those sizes: making one residue 7% smaller cut one cycle's a hundredfold, and giving fragments that differ only in H their own sizes, in place of one, moved some onsets by over 200 K, in several functionals alike. Growth counts as the film's where it's near its composition, the precursor doesn't go on depositing with its residues, and no one foreign solid stays favoured, with over one atom a nm² of its foreign elements on the face, through all the doses (in unlimited growth, the precursor's) of the last cycle, or of most of the last ones where they swing. One usually is after some dose, so a real film may be impure. Growth doesn't count as self-limited where a longer dose of the precursor, or of a co-reactant with Al or Zn, was found to raise the deposit steeply, to several layers. All four functionals put every checked deposition from a halide, a carbonyl or RuO4 too far uphill, by about half of its enthalpy's mean size, so a lack of growth, or etching, may be false even where they agree. This model missed our pass mark against published processes (70% of each outcome right, and temperatures within 50 K, better than guessing their median and 75% in order). So did an earlier version, whose cases guided its changes. It ran at its own doses, on flat faces, and is fitted to no case, but wasn't built blind to any. Growth counted, self-limited or not, at any temperature that the paper tried, unless one foreign solid stayed favoured. The figures are rev-vdW-DF2's. Its new cases are too few for a pass. Of 6 processes that grew the metal, it grew it in 3, but all of those are just old cases with one more dose. In 6 that grew an oxide or a nitride, it grew no metal, but nothing else either. For 7 precursors, its temperatures of decomposition were a mean 219 K from the published ones (42% of the absolute temperature; +162 K with its sign), or 120 K (23%; +40 K) if their carbon can become graphite, against 85 K for guessing their median. Many of the published ones are only upper bounds, and one is disputed. On the old cases, which are no test of the changes, it grew the metal in 19 of the 24 that did (RPBE in 4, and rev-vdW-DF2 in 2 if every adsorbate crowds every other), and wrongly in 3 of the 11 that didn't. It was off by 78 K (16%; +58 K) in 18 lowest reported temperatures of growth, against 47 K for guessing, and by 267 K (50%; +255 K) in 8 of decomposition, or 126 K (24%; +37 K) with graphite, against 86 K. Temperatures outside 50 to 650 °C count as those ends, and without graphite 9 of the 15 precursors didn't decompose below 650 °C. Most of the processes that grew the metal burn the ligands of Ru, Rh or Ir, and none confirms the model's growth from a chloride, or of a silicide or an aluminide. The model also missed our pass mark on published processes for Co, Cu, Ni, Pt, W and four nitrides, with no silicide or aluminide among them. They were listed beforehand, but the model was then changed after runs on closely related cycles, and a few weren't calculated. In rev-vdW-DF2 it grew the metal in 13 of 15 that did (7 if every adsorbate crowds every other, and 4 in RPBE), though two of those were only a Cu precursor's own decomposition. The count stayed at 13 until more of nitrogen's steps were added, which made it 14, but that came after these results had been seen, so the gain is no test. It grew the metal in just 2 of 12 more that had been set aside as poorer tests. It grew a conducting nitride in 2 of 10 that did, and only from 450 °C. Of 28 that gave an oxide, another nitride or nothing, it wrongly grew the conductor in 11 (4 with that crowding), and nothing in 14. With O₂ or O₃ as the only co-reactant, all 12 processes of Co, Cu, Ni and W really gave oxides, but it gave the metal in 7. It was off by a mean 122 K (23% of the absolute temperature; +89 K with its sign) in 11 lowest reported temperatures of growth, most of all on the nitrides, against 79 K for guessing their median. In 11 temperatures of decomposition, many only bounds and none on Cu or Ni, it was off by 264 K (51%; +264 K), or 135 K (26%; +84 K) with graphite, against 66 K. Those figures count as 650 °C the 2 that didn't grow below that, and the 7 that didn't decompose (1 with graphite)."], "members": [{"member": "Mo((CH3)3CN)2(N(CH3)2)2", "note": "No temperature can be given in rev-vdW-DF2, r²SCAN+rVV10, optB88-vdW and RPBE. In the model all sites are alike, and each fragment and top has the best place that was found, so on this face every site can act as the step's edge, and the terraces have no paths of their own. The precursor's carbon has no sink in the model's main runs, so any that stays shuts the face, and limits the growth by assumption. A lack of deposition by the precursor alone, or a window's upper end, is therefore no sign that it's stable. In the other limit, if its carbon can also become graphite with no barrier, which may be too easy, the precursor alone first goes on depositing at 325 °C in rev-vdW-DF2. Only bare C atoms and chains become graphite, so any other fragments can jam the face, and delay that by over 100 K. Near or below the simulated amounts of C* and N*, DFT's layers rebuild the face or react, so their saturation is unsure, and a real face may go on reacting."}, {"member": "Mo(C6H6)2", "note": "No temperature can be given in rev-vdW-DF2 and r²SCAN+rVV10. In the model all sites are alike, and each fragment and top has the best place that was found, so on this face every site can act as the step's edge, and the terraces have no paths of their own. As the precursor lands, a ligand already lets go of much of its hold on the metal, so its binding includes that, and its first barriers aren't those of the whole molecule. Whether a search finds such a form is partly chance, and can make similar precursors' binding differ by over 2 eV. The precursor's carbon has no sink in the model's main runs, so any that stays shuts the face, and limits the growth by assumption. A lack of deposition by the precursor alone, or a window's upper end, is therefore no sign that it's stable. In the other limit, if its carbon can also become graphite with no barrier, which may be too easy, the precursor alone first goes on depositing at 150 °C in rev-vdW-DF2. Only bare C atoms and chains become graphite, so any other fragments can jam the face, and delay that by over 100 K. Near or below the simulated amounts of C*, DFT's layers rebuild the face or react, so their saturation is unsure, and a real face may go on reacting."}, {"member": "Mo(CH2CHCH2)Cp(CO)2", "note": "No temperature can be given in rev-vdW-DF2, r²SCAN+rVV10, optB88-vdW and RPBE. In the model all sites are alike, and each fragment and top has the best place that was found, so on this face every site can act as the step's edge, and the terraces have no paths of their own. As the precursor lands, a ligand already lets go of much of its hold on the metal, so its binding includes that, and its first barriers aren't those of the whole molecule. Whether a search finds such a form is partly chance, and can make similar precursors' binding differ by over 2 eV. The precursor's carbon has no sink in the model's main runs, so any that stays shuts the face, and limits the growth by assumption. A lack of deposition by the precursor alone, or a window's upper end, is therefore no sign that it's stable. In the other limit, if its carbon can also become graphite with no barrier, which may be too easy, the precursor alone first goes on depositing at 150 °C in rev-vdW-DF2. Only bare C atoms and chains become graphite, so any other fragments can jam the face, and delay that by over 100 K. Near or below the simulated amounts of C*, DFT's layers rebuild the face or react, so their saturation is unsure, and a real face may go on reacting."}, {"member": "Mo(CO)6", "note": "Perhaps lower in RPBE. In the model all sites are alike, and each fragment and top has the best place that was found, so on this face every site can act as the step's edge, and the terraces have no paths of their own. The precursor's carbon has no sink in the model's main runs, so any that stays shuts the face, and limits the growth by assumption. A lack of deposition by the precursor alone, or a window's upper end, is therefore no sign that it's stable. In the other limit, if its carbon can also become graphite with no barrier, which may be too easy, the precursor alone first goes on depositing at 100 °C in rev-vdW-DF2. Only bare C atoms and chains become graphite, so any other fragments can jam the face, and delay that by over 100 K. Near or below the simulated amounts of C*, DFT's layers rebuild the face or react, so their saturation is unsure, and a real face may go on reacting."}, {"member": "Mo(N(CH3)2)4", "note": "No temperature can be given in rev-vdW-DF2, r²SCAN+rVV10, optB88-vdW and RPBE. In the model all sites are alike, and each fragment and top has the best place that was found, so on this face every site can act as the step's edge, and the terraces have no paths of their own. The precursor's carbon has no sink in the model's main runs, so any that stays shuts the face, and limits the growth by assumption. A lack of deposition by the precursor alone, or a window's upper end, is therefore no sign that it's stable. In the other limit, if its carbon can also become graphite with no barrier, which may be too easy, the precursor alone first goes on depositing at 300 °C in rev-vdW-DF2. Only bare C atoms and chains become graphite, so any other fragments can jam the face, and delay that by over 100 K. Near or below the simulated amounts of C* and N*, DFT's layers rebuild the face or react, so their saturation is unsure, and a real face may go on reacting."}, {"member": "Mo(PhEt)2", "note": "No temperature can be given in rev-vdW-DF2 and r²SCAN+rVV10. Perhaps lower in RPBE. In the model all sites are alike, and each fragment and top has the best place that was found, so on this face every site can act as the step's edge, and the terraces have no paths of their own. As the precursor lands, a ligand already lets go of much of its hold on the metal, so its binding includes that, and its first barriers aren't those of the whole molecule. Whether a search finds such a form is partly chance, and can make similar precursors' binding differ by over 2 eV. The precursor's carbon has no sink in the model's main runs, so any that stays shuts the face, and limits the growth by assumption. A lack of deposition by the precursor alone, or a window's upper end, is therefore no sign that it's stable. Only bare C atoms and chains become graphite, so any other fragments can jam the face, and delay that by over 100 K. Near or below the simulated amounts of C*, DFT's layers rebuild the face or react, so their saturation is unsure, and a real face may go on reacting."}, {"member": "MoCl4", "note": "None up to 923 K in rev-vdW-DF2, r²SCAN+rVV10, optB88-vdW and RPBE. In the model all sites are alike, and each fragment and top has the best place that was found, so on this face every site can act as the step's edge, and the terraces have no paths of their own."}, {"member": "MoCl5", "note": "None up to 923 K in rev-vdW-DF2, r²SCAN+rVV10, optB88-vdW and RPBE. In the model all sites are alike, and each fragment and top has the best place that was found, so on this face every site can act as the step's edge, and the terraces have no paths of their own."}, {"member": "MoCp(CO)2(NO)", "note": "No temperature can be given in rev-vdW-DF2, r²SCAN+rVV10, optB88-vdW and RPBE. In the model all sites are alike, and each fragment and top has the best place that was found, so on this face every site can act as the step's edge, and the terraces have no paths of their own. The precursor's carbon has no sink in the model's main runs, so any that stays shuts the face, and limits the growth by assumption. A lack of deposition by the precursor alone, or a window's upper end, is therefore no sign that it's stable. In the other limit, if its carbon can also become graphite with no barrier, which may be too easy, the precursor alone first goes on depositing at 525 °C in rev-vdW-DF2. Only bare C atoms and chains become graphite, so any other fragments can jam the face, and delay that by over 100 K. Near or below the simulated amounts of C* and N*, DFT's layers rebuild the face or react, so their saturation is unsure, and a real face may go on reacting."}, {"member": "MoF6", "note": "None up to 923 K in rev-vdW-DF2, r²SCAN+rVV10, optB88-vdW and RPBE. In the model all sites are alike, and each fragment and top has the best place that was found, so on this face every site can act as the step's edge, and the terraces have no paths of their own."}, {"member": "MoH2Cp2", "note": "No temperature can be given in rev-vdW-DF2, r²SCAN+rVV10, optB88-vdW and RPBE. In the model all sites are alike, and each fragment and top has the best place that was found, so on this face every site can act as the step's edge, and the terraces have no paths of their own. As the precursor lands, a ligand already lets go of much of its hold on the metal, so its binding includes that, and its first barriers aren't those of the whole molecule. Whether a search finds such a form is partly chance, and can make similar precursors' binding differ by over 2 eV. The precursor's carbon has no sink in the model's main runs, so any that stays shuts the face, and limits the growth by assumption. A lack of deposition by the precursor alone, or a window's upper end, is therefore no sign that it's stable. In the other limit, if its carbon can also become graphite with no barrier, which may be too easy, the precursor alone first goes on depositing at 150 °C in rev-vdW-DF2. Only bare C atoms and chains become graphite, so any other fragments can jam the face, and delay that by over 100 K. Near or below the simulated amounts of C*, DFT's layers rebuild the face or react, so their saturation is unsure, and a real face may go on reacting."}, {"member": "MoO2(acac)2", "note": "No temperature can be given in rev-vdW-DF2, r²SCAN+rVV10, optB88-vdW and RPBE. In the model all sites are alike, and each fragment and top has the best place that was found, so on this face every site can act as the step's edge, and the terraces have no paths of their own. As the precursor lands, a ligand already lets go of much of its hold on the metal, so its binding includes that, and its first barriers aren't those of the whole molecule. Whether a search finds such a form is partly chance, and can make similar precursors' binding differ by over 2 eV. The precursor's carbon has no sink in the model's main runs, so any that stays shuts the face, and limits the growth by assumption. A lack of deposition by the precursor alone, or a window's upper end, is therefore no sign that it's stable. In the other limit, if its carbon can also become graphite with no barrier, which may be too easy, the precursor alone first goes on depositing at 500 °C in rev-vdW-DF2. Only bare C atoms and chains become graphite, so any other fragments can jam the face, and delay that by over 100 K. Near or below the simulated amounts of C*, DFT's layers rebuild the face or react, so their saturation is unsure, and a real face may go on reacting."}, {"member": "MoO2Br2", "note": "None up to 923 K in rev-vdW-DF2, r²SCAN+rVV10, optB88-vdW and RPBE. In the model all sites are alike, and each fragment and top has the best place that was found, so on this face every site can act as the step's edge, and the terraces have no paths of their own. Near or below the simulated amounts of O*, DFT's layers rebuild the face or react, so their saturation is unsure, and a real face may go on reacting."}, {"member": "MoO2Cl2", "note": "None up to 923 K in rev-vdW-DF2, r²SCAN+rVV10, optB88-vdW and RPBE. In the model all sites are alike, and each fragment and top has the best place that was found, so on this face every site can act as the step's edge, and the terraces have no paths of their own. Near or below the simulated amounts of O*, DFT's layers rebuild the face or react, so their saturation is unsure, and a real face may go on reacting."}, {"member": "MoO2I2", "note": "None up to 923 K in r²SCAN+rVV10 and RPBE. In RPBE it may lie at a temperature above 673 K whose equations couldn't be integrated. In the model all sites are alike, and each fragment and top has the best place that was found, so on this face every site can act as the step's edge, and the terraces have no paths of their own. MoO3 leaves as fast as its vapour pressure in the model allows at 650 °C in rev-vdW-DF2. That rate is an upper bound, and the pressure can be several powers of ten off, so any etching, onset or end of growth there is unsure. In rev-vdW-DF2 MoO2I2's dose is over 10,000 times its vapour pressure at 50 to 75 °C, so it would probably just condense there. The model doesn't let it, so any growth there may be false. Near or below the simulated amounts of O*, DFT's layers rebuild the face or react, so their saturation is unsure, and a real face may go on reacting."}, {"member": "MoOCl4", "note": "None up to 923 K in rev-vdW-DF2, r²SCAN+rVV10, optB88-vdW and RPBE. In the model all sites are alike, and each fragment and top has the best place that was found, so on this face every site can act as the step's edge, and the terraces have no paths of their own. Near or below the simulated amounts of O*, DFT's layers rebuild the face or react, so their saturation is unsure, and a real face may go on reacting."}]}, {"quantity": "the lowest temperature at which one dose of the precursor by itself leaves a C atom a nm² in broken ligands, in K", "methods_and_checks": ["Our own mean-field simulations of thermal ALD on one face of the film, every 25 °C from 50 to 650 °C, with rate constants from plane-wave DFT: rev-vdW-DF2's structures and vibrations, and each functional's single points. Doses are 10 Pa of the precursor for 2 s and 100 Pa of each co-reactant for 10 s. optB88-vdW is close kin to rev-vdW-DF2, and RPBE has no dispersion, which can give a molecule a false barrier to landing. The model has only the film's own surface and buries free carbon only where a quantity says so, so it can miss the decomposition that ends a real window. It assumes that by-products never return, so that an uphill cycle can run, that a dose of Si or B limits itself, and that just one layer of a compound film can react in a cycle, and mixes freely. It also assumes that H and a co-reactant's own species don't crowd the precursor's, though in DFT's layers they do. Many windows rest on that, so a note gives rev-vdW-DF2's value with shared crowding where it differs. Each cycle has its own list of steps, whose choice can change a carbon-bearing precursor's growth hundreds of times, and decide whether there is any. A full layer can jam, since a step's products need their whole size in it, which can give a false lack of growth. Growth can be very sensitive to those sizes: making one residue 7% smaller cut one cycle's a hundredfold, and giving fragments that differ only in H their own sizes, in place of one, moved some onsets by over 200 K, in several functionals alike. Growth counts as the film's where it's near its composition, the precursor doesn't go on depositing with its residues, and no one foreign solid stays favoured, with over one atom a nm² of its foreign elements on the face, through all the doses (in unlimited growth, the precursor's) of the last cycle, or of most of the last ones where they swing. One usually is after some dose, so a real film may be impure. Growth doesn't count as self-limited where a longer dose of the precursor, or of a co-reactant with Al or Zn, was found to raise the deposit steeply, to several layers. All four functionals put every checked deposition from a halide, a carbonyl or RuO4 too far uphill, by about half of its enthalpy's mean size, so a lack of growth, or etching, may be false even where they agree. This model missed our pass mark against published processes (70% of each outcome right, and temperatures within 50 K, better than guessing their median and 75% in order). So did an earlier version, whose cases guided its changes. It ran at its own doses, on flat faces, and is fitted to no case, but wasn't built blind to any. Growth counted, self-limited or not, at any temperature that the paper tried, unless one foreign solid stayed favoured. The figures are rev-vdW-DF2's. Its new cases are too few for a pass. Of 6 processes that grew the metal, it grew it in 3, but all of those are just old cases with one more dose. In 6 that grew an oxide or a nitride, it grew no metal, but nothing else either. For 7 precursors, its temperatures of decomposition were a mean 219 K from the published ones (42% of the absolute temperature; +162 K with its sign), or 120 K (23%; +40 K) if their carbon can become graphite, against 85 K for guessing their median. Many of the published ones are only upper bounds, and one is disputed. On the old cases, which are no test of the changes, it grew the metal in 19 of the 24 that did (RPBE in 4, and rev-vdW-DF2 in 2 if every adsorbate crowds every other), and wrongly in 3 of the 11 that didn't. It was off by 78 K (16%; +58 K) in 18 lowest reported temperatures of growth, against 47 K for guessing, and by 267 K (50%; +255 K) in 8 of decomposition, or 126 K (24%; +37 K) with graphite, against 86 K. Temperatures outside 50 to 650 °C count as those ends, and without graphite 9 of the 15 precursors didn't decompose below 650 °C. Most of the processes that grew the metal burn the ligands of Ru, Rh or Ir, and none confirms the model's growth from a chloride, or of a silicide or an aluminide. The model also missed our pass mark on published processes for Co, Cu, Ni, Pt, W and four nitrides, with no silicide or aluminide among them. They were listed beforehand, but the model was then changed after runs on closely related cycles, and a few weren't calculated. In rev-vdW-DF2 it grew the metal in 13 of 15 that did (7 if every adsorbate crowds every other, and 4 in RPBE), though two of those were only a Cu precursor's own decomposition. The count stayed at 13 until more of nitrogen's steps were added, which made it 14, but that came after these results had been seen, so the gain is no test. It grew the metal in just 2 of 12 more that had been set aside as poorer tests. It grew a conducting nitride in 2 of 10 that did, and only from 450 °C. Of 28 that gave an oxide, another nitride or nothing, it wrongly grew the conductor in 11 (4 with that crowding), and nothing in 14. With O₂ or O₃ as the only co-reactant, all 12 processes of Co, Cu, Ni and W really gave oxides, but it gave the metal in 7. It was off by a mean 122 K (23% of the absolute temperature; +89 K with its sign) in 11 lowest reported temperatures of growth, most of all on the nitrides, against 79 K for guessing their median. In 11 temperatures of decomposition, many only bounds and none on Cu or Ni, it was off by 264 K (51%; +264 K), or 135 K (26%; +84 K) with graphite, against 66 K. Those figures count as 650 °C the 2 that didn't grow below that, and the 7 that didn't decompose (1 with graphite)."], "members": [{"member": "Mo((CH3)3CN)2(N(CH3)2)2", "note": "Perhaps lower in rev-vdW-DF2, r²SCAN+rVV10, optB88-vdW and RPBE. In the model all sites are alike, and each fragment and top has the best place that was found, so on this face every site can act as the step's edge, and the terraces have no paths of their own. The precursor's carbon has no sink in the model's main runs, so any that stays shuts the face, and limits the growth by assumption. A lack of deposition by the precursor alone, or a window's upper end, is therefore no sign that it's stable. In the other limit, if its carbon can also become graphite with no barrier, which may be too easy, the precursor alone first goes on depositing at 325 °C in rev-vdW-DF2. Only bare C atoms and chains become graphite, so any other fragments can jam the face, and delay that by over 100 K. Near or below the simulated amounts of C* and N*, DFT's layers rebuild the face or react, so their saturation is unsure, and a real face may go on reacting."}, {"member": "Mo(C6H6)2", "note": "Perhaps lower in rev-vdW-DF2, r²SCAN+rVV10, optB88-vdW and RPBE. In the model all sites are alike, and each fragment and top has the best place that was found, so on this face every site can act as the step's edge, and the terraces have no paths of their own. As the precursor lands, a ligand already lets go of much of its hold on the metal, so its binding includes that, and its first barriers aren't those of the whole molecule. Whether a search finds such a form is partly chance, and can make similar precursors' binding differ by over 2 eV. The precursor's carbon has no sink in the model's main runs, so any that stays shuts the face, and limits the growth by assumption. A lack of deposition by the precursor alone, or a window's upper end, is therefore no sign that it's stable. In the other limit, if its carbon can also become graphite with no barrier, which may be too easy, the precursor alone first goes on depositing at 150 °C in rev-vdW-DF2. Only bare C atoms and chains become graphite, so any other fragments can jam the face, and delay that by over 100 K. Near or below the simulated amounts of C*, DFT's layers rebuild the face or react, so their saturation is unsure, and a real face may go on reacting."}, {"member": "Mo(CH2CHCH2)Cp(CO)2", "note": "Perhaps lower in rev-vdW-DF2, r²SCAN+rVV10, optB88-vdW and RPBE. In the model all sites are alike, and each fragment and top has the best place that was found, so on this face every site can act as the step's edge, and the terraces have no paths of their own. As the precursor lands, a ligand already lets go of much of its hold on the metal, so its binding includes that, and its first barriers aren't those of the whole molecule. Whether a search finds such a form is partly chance, and can make similar precursors' binding differ by over 2 eV. The precursor's carbon has no sink in the model's main runs, so any that stays shuts the face, and limits the growth by assumption. A lack of deposition by the precursor alone, or a window's upper end, is therefore no sign that it's stable. In the other limit, if its carbon can also become graphite with no barrier, which may be too easy, the precursor alone first goes on depositing at 150 °C in rev-vdW-DF2. Only bare C atoms and chains become graphite, so any other fragments can jam the face, and delay that by over 100 K. Near or below the simulated amounts of C*, DFT's layers rebuild the face or react, so their saturation is unsure, and a real face may go on reacting."}, {"member": "Mo(CO)6", "note": "Perhaps lower in RPBE. In the model all sites are alike, and each fragment and top has the best place that was found, so on this face every site can act as the step's edge, and the terraces have no paths of their own. The precursor's carbon has no sink in the model's main runs, so any that stays shuts the face, and limits the growth by assumption. A lack of deposition by the precursor alone, or a window's upper end, is therefore no sign that it's stable. In the other limit, if its carbon can also become graphite with no barrier, which may be too easy, the precursor alone first goes on depositing at 100 °C in rev-vdW-DF2. Only bare C atoms and chains become graphite, so any other fragments can jam the face, and delay that by over 100 K. Near or below the simulated amounts of C*, DFT's layers rebuild the face or react, so their saturation is unsure, and a real face may go on reacting.", "rev-vdW-DF2": 348.0, "optB88-vdW": 348.0}, {"member": "Mo(N(CH3)2)4", "note": "Perhaps lower in rev-vdW-DF2, r²SCAN+rVV10, optB88-vdW and RPBE. In the model all sites are alike, and each fragment and top has the best place that was found, so on this face every site can act as the step's edge, and the terraces have no paths of their own. The precursor's carbon has no sink in the model's main runs, so any that stays shuts the face, and limits the growth by assumption. A lack of deposition by the precursor alone, or a window's upper end, is therefore no sign that it's stable. In the other limit, if its carbon can also become graphite with no barrier, which may be too easy, the precursor alone first goes on depositing at 300 °C in rev-vdW-DF2. Only bare C atoms and chains become graphite, so any other fragments can jam the face, and delay that by over 100 K. Near or below the simulated amounts of C* and N*, DFT's layers rebuild the face or react, so their saturation is unsure, and a real face may go on reacting."}, {"member": "Mo(PhEt)2", "note": "Perhaps lower in RPBE. In the model all sites are alike, and each fragment and top has the best place that was found, so on this face every site can act as the step's edge, and the terraces have no paths of their own. As the precursor lands, a ligand already lets go of much of its hold on the metal, so its binding includes that, and its first barriers aren't those of the whole molecule. Whether a search finds such a form is partly chance, and can make similar precursors' binding differ by over 2 eV. The precursor's carbon has no sink in the model's main runs, so any that stays shuts the face, and limits the growth by assumption. A lack of deposition by the precursor alone, or a window's upper end, is therefore no sign that it's stable. Only bare C atoms and chains become graphite, so any other fragments can jam the face, and delay that by over 100 K. Near or below the simulated amounts of C*, DFT's layers rebuild the face or react, so their saturation is unsure, and a real face may go on reacting."}, {"member": "MoCp(CO)2(NO)", "note": "Perhaps lower in rev-vdW-DF2, r²SCAN+rVV10 and optB88-vdW. In the model all sites are alike, and each fragment and top has the best place that was found, so on this face every site can act as the step's edge, and the terraces have no paths of their own. The precursor's carbon has no sink in the model's main runs, so any that stays shuts the face, and limits the growth by assumption. A lack of deposition by the precursor alone, or a window's upper end, is therefore no sign that it's stable. In the other limit, if its carbon can also become graphite with no barrier, which may be too easy, the precursor alone first goes on depositing at 525 °C in rev-vdW-DF2. Only bare C atoms and chains become graphite, so any other fragments can jam the face, and delay that by over 100 K. Near or below the simulated amounts of C* and N*, DFT's layers rebuild the face or react, so their saturation is unsure, and a real face may go on reacting."}, {"member": "MoH2Cp2", "note": "Perhaps lower in rev-vdW-DF2, r²SCAN+rVV10, optB88-vdW and RPBE. In the model all sites are alike, and each fragment and top has the best place that was found, so on this face every site can act as the step's edge, and the terraces have no paths of their own. As the precursor lands, a ligand already lets go of much of its hold on the metal, so its binding includes that, and its first barriers aren't those of the whole molecule. Whether a search finds such a form is partly chance, and can make similar precursors' binding differ by over 2 eV. The precursor's carbon has no sink in the model's main runs, so any that stays shuts the face, and limits the growth by assumption. A lack of deposition by the precursor alone, or a window's upper end, is therefore no sign that it's stable. In the other limit, if its carbon can also become graphite with no barrier, which may be too easy, the precursor alone first goes on depositing at 150 °C in rev-vdW-DF2. Only bare C atoms and chains become graphite, so any other fragments can jam the face, and delay that by over 100 K. Near or below the simulated amounts of C*, DFT's layers rebuild the face or react, so their saturation is unsure, and a real face may go on reacting."}, {"member": "MoO2(acac)2", "note": "Perhaps lower in rev-vdW-DF2, r²SCAN+rVV10, optB88-vdW and RPBE. In the model all sites are alike, and each fragment and top has the best place that was found, so on this face every site can act as the step's edge, and the terraces have no paths of their own. As the precursor lands, a ligand already lets go of much of its hold on the metal, so its binding includes that, and its first barriers aren't those of the whole molecule. Whether a search finds such a form is partly chance, and can make similar precursors' binding differ by over 2 eV. The precursor's carbon has no sink in the model's main runs, so any that stays shuts the face, and limits the growth by assumption. A lack of deposition by the precursor alone, or a window's upper end, is therefore no sign that it's stable. In the other limit, if its carbon can also become graphite with no barrier, which may be too easy, the precursor alone first goes on depositing at 500 °C in rev-vdW-DF2. Only bare C atoms and chains become graphite, so any other fragments can jam the face, and delay that by over 100 K. Near or below the simulated amounts of C*, DFT's layers rebuild the face or react, so their saturation is unsure, and a real face may go on reacting."}]}, {"quantity": "the lowest temperature at which the precursor by itself goes on depositing if its carbon can also become graphite with no barrier, in K", "methods_and_checks": ["Our own mean-field simulations of thermal ALD on one face of the film, every 25 °C from 50 to 650 °C, with rate constants from plane-wave DFT: rev-vdW-DF2's structures and vibrations, and each functional's single points. Doses are 10 Pa of the precursor for 2 s and 100 Pa of each co-reactant for 10 s. optB88-vdW is close kin to rev-vdW-DF2, and RPBE has no dispersion, which can give a molecule a false barrier to landing. The model has only the film's own surface and buries free carbon only where a quantity says so, so it can miss the decomposition that ends a real window. It assumes that by-products never return, so that an uphill cycle can run, that a dose of Si or B limits itself, and that just one layer of a compound film can react in a cycle, and mixes freely. It also assumes that H and a co-reactant's own species don't crowd the precursor's, though in DFT's layers they do. Many windows rest on that, so a note gives rev-vdW-DF2's value with shared crowding where it differs. Each cycle has its own list of steps, whose choice can change a carbon-bearing precursor's growth hundreds of times, and decide whether there is any. A full layer can jam, since a step's products need their whole size in it, which can give a false lack of growth. Growth can be very sensitive to those sizes: making one residue 7% smaller cut one cycle's a hundredfold, and giving fragments that differ only in H their own sizes, in place of one, moved some onsets by over 200 K, in several functionals alike. Growth counts as the film's where it's near its composition, the precursor doesn't go on depositing with its residues, and no one foreign solid stays favoured, with over one atom a nm² of its foreign elements on the face, through all the doses (in unlimited growth, the precursor's) of the last cycle, or of most of the last ones where they swing. One usually is after some dose, so a real film may be impure. Growth doesn't count as self-limited where a longer dose of the precursor, or of a co-reactant with Al or Zn, was found to raise the deposit steeply, to several layers. All four functionals put every checked deposition from a halide, a carbonyl or RuO4 too far uphill, by about half of its enthalpy's mean size, so a lack of growth, or etching, may be false even where they agree. This model missed our pass mark against published processes (70% of each outcome right, and temperatures within 50 K, better than guessing their median and 75% in order). So did an earlier version, whose cases guided its changes. It ran at its own doses, on flat faces, and is fitted to no case, but wasn't built blind to any. Growth counted, self-limited or not, at any temperature that the paper tried, unless one foreign solid stayed favoured. The figures are rev-vdW-DF2's. Its new cases are too few for a pass. Of 6 processes that grew the metal, it grew it in 3, but all of those are just old cases with one more dose. In 6 that grew an oxide or a nitride, it grew no metal, but nothing else either. For 7 precursors, its temperatures of decomposition were a mean 219 K from the published ones (42% of the absolute temperature; +162 K with its sign), or 120 K (23%; +40 K) if their carbon can become graphite, against 85 K for guessing their median. Many of the published ones are only upper bounds, and one is disputed. On the old cases, which are no test of the changes, it grew the metal in 19 of the 24 that did (RPBE in 4, and rev-vdW-DF2 in 2 if every adsorbate crowds every other), and wrongly in 3 of the 11 that didn't. It was off by 78 K (16%; +58 K) in 18 lowest reported temperatures of growth, against 47 K for guessing, and by 267 K (50%; +255 K) in 8 of decomposition, or 126 K (24%; +37 K) with graphite, against 86 K. Temperatures outside 50 to 650 °C count as those ends, and without graphite 9 of the 15 precursors didn't decompose below 650 °C. Most of the processes that grew the metal burn the ligands of Ru, Rh or Ir, and none confirms the model's growth from a chloride, or of a silicide or an aluminide. The model also missed our pass mark on published processes for Co, Cu, Ni, Pt, W and four nitrides, with no silicide or aluminide among them. They were listed beforehand, but the model was then changed after runs on closely related cycles, and a few weren't calculated. In rev-vdW-DF2 it grew the metal in 13 of 15 that did (7 if every adsorbate crowds every other, and 4 in RPBE), though two of those were only a Cu precursor's own decomposition. The count stayed at 13 until more of nitrogen's steps were added, which made it 14, but that came after these results had been seen, so the gain is no test. It grew the metal in just 2 of 12 more that had been set aside as poorer tests. It grew a conducting nitride in 2 of 10 that did, and only from 450 °C. Of 28 that gave an oxide, another nitride or nothing, it wrongly grew the conductor in 11 (4 with that crowding), and nothing in 14. With O₂ or O₃ as the only co-reactant, all 12 processes of Co, Cu, Ni and W really gave oxides, but it gave the metal in 7. It was off by a mean 122 K (23% of the absolute temperature; +89 K with its sign) in 11 lowest reported temperatures of growth, most of all on the nitrides, against 79 K for guessing their median. In 11 temperatures of decomposition, many only bounds and none on Cu or Ni, it was off by 264 K (51%; +264 K), or 135 K (26%; +84 K) with graphite, against 66 K. Those figures count as 650 °C the 2 that didn't grow below that, and the 7 that didn't decompose (1 with graphite)."], "members": [{"member": "Mo((CH3)3CN)2(N(CH3)2)2", "note": "No temperature can be given in RPBE. With shared crowding, 573 K. In the model all sites are alike, and each fragment and top has the best place that was found, so on this face every site can act as the step's edge, and the terraces have no paths of their own. The precursor's carbon has no sink in the model's main runs, so any that stays shuts the face, and limits the growth by assumption. A lack of deposition by the precursor alone, or a window's upper end, is therefore no sign that it's stable. In the other limit, if its carbon can also become graphite with no barrier, which may be too easy, the precursor alone first goes on depositing at 325 °C in rev-vdW-DF2. Only bare C atoms and chains become graphite, so any other fragments can jam the face, and delay that by over 100 K. Near or below the simulated amounts of C* and N*, DFT's layers rebuild the face or react, so their saturation is unsure, and a real face may go on reacting.", "rev-vdW-DF2": 598.0, "r²SCAN+rVV10": 598.0, "optB88-vdW": 598.0}, {"member": "Mo(C6H6)2", "note": "In the model all sites are alike, and each fragment and top has the best place that was found, so on this face every site can act as the step's edge, and the terraces have no paths of their own. As the precursor lands, a ligand already lets go of much of its hold on the metal, so its binding includes that, and its first barriers aren't those of the whole molecule. Whether a search finds such a form is partly chance, and can make similar precursors' binding differ by over 2 eV. The precursor's carbon has no sink in the model's main runs, so any that stays shuts the face, and limits the growth by assumption. A lack of deposition by the precursor alone, or a window's upper end, is therefore no sign that it's stable. In the other limit, if its carbon can also become graphite with no barrier, which may be too easy, the precursor alone first goes on depositing at 150 °C in rev-vdW-DF2. Only bare C atoms and chains become graphite, so any other fragments can jam the face, and delay that by over 100 K. Near or below the simulated amounts of C*, DFT's layers rebuild the face or react, so their saturation is unsure, and a real face may go on reacting.", "r²SCAN+rVV10": 473.0}, {"member": "Mo(CH2CHCH2)Cp(CO)2", "note": "In the model all sites are alike, and each fragment and top has the best place that was found, so on this face every site can act as the step's edge, and the terraces have no paths of their own. As the precursor lands, a ligand already lets go of much of its hold on the metal, so its binding includes that, and its first barriers aren't those of the whole molecule. Whether a search finds such a form is partly chance, and can make similar precursors' binding differ by over 2 eV. The precursor's carbon has no sink in the model's main runs, so any that stays shuts the face, and limits the growth by assumption. A lack of deposition by the precursor alone, or a window's upper end, is therefore no sign that it's stable. In the other limit, if its carbon can also become graphite with no barrier, which may be too easy, the precursor alone first goes on depositing at 150 °C in rev-vdW-DF2. Only bare C atoms and chains become graphite, so any other fragments can jam the face, and delay that by over 100 K. Near or below the simulated amounts of C*, DFT's layers rebuild the face or react, so their saturation is unsure, and a real face may go on reacting."}, {"member": "Mo(CO)6", "note": "Perhaps lower in RPBE. In the model all sites are alike, and each fragment and top has the best place that was found, so on this face every site can act as the step's edge, and the terraces have no paths of their own. The precursor's carbon has no sink in the model's main runs, so any that stays shuts the face, and limits the growth by assumption. A lack of deposition by the precursor alone, or a window's upper end, is therefore no sign that it's stable. In the other limit, if its carbon can also become graphite with no barrier, which may be too easy, the precursor alone first goes on depositing at 100 °C in rev-vdW-DF2. Only bare C atoms and chains become graphite, so any other fragments can jam the face, and delay that by over 100 K. Near or below the simulated amounts of C*, DFT's layers rebuild the face or react, so their saturation is unsure, and a real face may go on reacting."}, {"member": "Mo(N(CH3)2)4", "note": "No temperature can be given in RPBE. In the model all sites are alike, and each fragment and top has the best place that was found, so on this face every site can act as the step's edge, and the terraces have no paths of their own. The precursor's carbon has no sink in the model's main runs, so any that stays shuts the face, and limits the growth by assumption. A lack of deposition by the precursor alone, or a window's upper end, is therefore no sign that it's stable. In the other limit, if its carbon can also become graphite with no barrier, which may be too easy, the precursor alone first goes on depositing at 300 °C in rev-vdW-DF2. Only bare C atoms and chains become graphite, so any other fragments can jam the face, and delay that by over 100 K. Near or below the simulated amounts of C* and N*, DFT's layers rebuild the face or react, so their saturation is unsure, and a real face may go on reacting.", "rev-vdW-DF2": 573.0, "r²SCAN+rVV10": 573.0, "optB88-vdW": 573.0}, {"member": "Mo(PhEt)2", "note": "Perhaps lower in RPBE. In the model all sites are alike, and each fragment and top has the best place that was found, so on this face every site can act as the step's edge, and the terraces have no paths of their own. As the precursor lands, a ligand already lets go of much of its hold on the metal, so its binding includes that, and its first barriers aren't those of the whole molecule. Whether a search finds such a form is partly chance, and can make similar precursors' binding differ by over 2 eV. The precursor's carbon has no sink in the model's main runs, so any that stays shuts the face, and limits the growth by assumption. A lack of deposition by the precursor alone, or a window's upper end, is therefore no sign that it's stable. Only bare C atoms and chains become graphite, so any other fragments can jam the face, and delay that by over 100 K. Near or below the simulated amounts of C*, DFT's layers rebuild the face or react, so their saturation is unsure, and a real face may go on reacting."}, {"member": "MoCp(CO)2(NO)", "note": "In the model all sites are alike, and each fragment and top has the best place that was found, so on this face every site can act as the step's edge, and the terraces have no paths of their own. The precursor's carbon has no sink in the model's main runs, so any that stays shuts the face, and limits the growth by assumption. A lack of deposition by the precursor alone, or a window's upper end, is therefore no sign that it's stable. In the other limit, if its carbon can also become graphite with no barrier, which may be too easy, the precursor alone first goes on depositing at 525 °C in rev-vdW-DF2. Only bare C atoms and chains become graphite, so any other fragments can jam the face, and delay that by over 100 K. Near or below the simulated amounts of C* and N*, DFT's layers rebuild the face or react, so their saturation is unsure, and a real face may go on reacting.", "rev-vdW-DF2": 798.0, "r²SCAN+rVV10": 873.0, "optB88-vdW": 798.0, "RPBE": 673.0}, {"member": "MoH2Cp2", "note": "In the model all sites are alike, and each fragment and top has the best place that was found, so on this face every site can act as the step's edge, and the terraces have no paths of their own. As the precursor lands, a ligand already lets go of much of its hold on the metal, so its binding includes that, and its first barriers aren't those of the whole molecule. Whether a search finds such a form is partly chance, and can make similar precursors' binding differ by over 2 eV. The precursor's carbon has no sink in the model's main runs, so any that stays shuts the face, and limits the growth by assumption. A lack of deposition by the precursor alone, or a window's upper end, is therefore no sign that it's stable. In the other limit, if its carbon can also become graphite with no barrier, which may be too easy, the precursor alone first goes on depositing at 150 °C in rev-vdW-DF2. Only bare C atoms and chains become graphite, so any other fragments can jam the face, and delay that by over 100 K. Near or below the simulated amounts of C*, DFT's layers rebuild the face or react, so their saturation is unsure, and a real face may go on reacting.", "r²SCAN+rVV10": 473.0}, {"member": "MoO2(acac)2", "note": "In the model all sites are alike, and each fragment and top has the best place that was found, so on this face every site can act as the step's edge, and the terraces have no paths of their own. As the precursor lands, a ligand already lets go of much of its hold on the metal, so its binding includes that, and its first barriers aren't those of the whole molecule. Whether a search finds such a form is partly chance, and can make similar precursors' binding differ by over 2 eV. The precursor's carbon has no sink in the model's main runs, so any that stays shuts the face, and limits the growth by assumption. A lack of deposition by the precursor alone, or a window's upper end, is therefore no sign that it's stable. In the other limit, if its carbon can also become graphite with no barrier, which may be too easy, the precursor alone first goes on depositing at 500 °C in rev-vdW-DF2. Only bare C atoms and chains become graphite, so any other fragments can jam the face, and delay that by over 100 K. Near or below the simulated amounts of C*, DFT's layers rebuild the face or react, so their saturation is unsure, and a real face may go on reacting.", "rev-vdW-DF2": 773.0, "optB88-vdW": 773.0, "RPBE": 698.0}]}, {"quantity": "the width of the film's window of self-limited growth up to 400 °C, in K (25 for each temperature in it)", "methods_and_checks": ["Our own mean-field simulations of thermal ALD on one face of the film, every 25 °C from 50 to 650 °C, with rate constants from plane-wave DFT: rev-vdW-DF2's structures and vibrations, and each functional's single points. Doses are 10 Pa of the precursor for 2 s and 100 Pa of each co-reactant for 10 s. optB88-vdW is close kin to rev-vdW-DF2, and RPBE has no dispersion, which can give a molecule a false barrier to landing. The model has only the film's own surface and buries free carbon only where a quantity says so, so it can miss the decomposition that ends a real window. It assumes that by-products never return, so that an uphill cycle can run, that a dose of Si or B limits itself, and that just one layer of a compound film can react in a cycle, and mixes freely. It also assumes that H and a co-reactant's own species don't crowd the precursor's, though in DFT's layers they do. Many windows rest on that, so a note gives rev-vdW-DF2's value with shared crowding where it differs. Each cycle has its own list of steps, whose choice can change a carbon-bearing precursor's growth hundreds of times, and decide whether there is any. A full layer can jam, since a step's products need their whole size in it, which can give a false lack of growth. Growth can be very sensitive to those sizes: making one residue 7% smaller cut one cycle's a hundredfold, and giving fragments that differ only in H their own sizes, in place of one, moved some onsets by over 200 K, in several functionals alike. Growth counts as the film's where it's near its composition, the precursor doesn't go on depositing with its residues, and no one foreign solid stays favoured, with over one atom a nm² of its foreign elements on the face, through all the doses (in unlimited growth, the precursor's) of the last cycle, or of most of the last ones where they swing. One usually is after some dose, so a real film may be impure. Growth doesn't count as self-limited where a longer dose of the precursor, or of a co-reactant with Al or Zn, was found to raise the deposit steeply, to several layers. All four functionals put every checked deposition from a halide, a carbonyl or RuO4 too far uphill, by about half of its enthalpy's mean size, so a lack of growth, or etching, may be false even where they agree. This model missed our pass mark against published processes (70% of each outcome right, and temperatures within 50 K, better than guessing their median and 75% in order). So did an earlier version, whose cases guided its changes. It ran at its own doses, on flat faces, and is fitted to no case, but wasn't built blind to any. Growth counted, self-limited or not, at any temperature that the paper tried, unless one foreign solid stayed favoured. The figures are rev-vdW-DF2's. Its new cases are too few for a pass. Of 6 processes that grew the metal, it grew it in 3, but all of those are just old cases with one more dose. In 6 that grew an oxide or a nitride, it grew no metal, but nothing else either. For 7 precursors, its temperatures of decomposition were a mean 219 K from the published ones (42% of the absolute temperature; +162 K with its sign), or 120 K (23%; +40 K) if their carbon can become graphite, against 85 K for guessing their median. Many of the published ones are only upper bounds, and one is disputed. On the old cases, which are no test of the changes, it grew the metal in 19 of the 24 that did (RPBE in 4, and rev-vdW-DF2 in 2 if every adsorbate crowds every other), and wrongly in 3 of the 11 that didn't. It was off by 78 K (16%; +58 K) in 18 lowest reported temperatures of growth, against 47 K for guessing, and by 267 K (50%; +255 K) in 8 of decomposition, or 126 K (24%; +37 K) with graphite, against 86 K. Temperatures outside 50 to 650 °C count as those ends, and without graphite 9 of the 15 precursors didn't decompose below 650 °C. Most of the processes that grew the metal burn the ligands of Ru, Rh or Ir, and none confirms the model's growth from a chloride, or of a silicide or an aluminide. The model also missed our pass mark on published processes for Co, Cu, Ni, Pt, W and four nitrides, with no silicide or aluminide among them. They were listed beforehand, but the model was then changed after runs on closely related cycles, and a few weren't calculated. In rev-vdW-DF2 it grew the metal in 13 of 15 that did (7 if every adsorbate crowds every other, and 4 in RPBE), though two of those were only a Cu precursor's own decomposition. The count stayed at 13 until more of nitrogen's steps were added, which made it 14, but that came after these results had been seen, so the gain is no test. It grew the metal in just 2 of 12 more that had been set aside as poorer tests. It grew a conducting nitride in 2 of 10 that did, and only from 450 °C. Of 28 that gave an oxide, another nitride or nothing, it wrongly grew the conductor in 11 (4 with that crowding), and nothing in 14. With O₂ or O₃ as the only co-reactant, all 12 processes of Co, Cu, Ni and W really gave oxides, but it gave the metal in 7. It was off by a mean 122 K (23% of the absolute temperature; +89 K with its sign) in 11 lowest reported temperatures of growth, most of all on the nitrides, against 79 K for guessing their median. In 11 temperatures of decomposition, many only bounds and none on Cu or Ni, it was off by 264 K (51%; +264 K), or 135 K (26%; +84 K) with graphite, against 66 K. Those figures count as 650 °C the 2 that didn't grow below that, and the 7 that didn't decompose (1 with graphite)."], "members": [{"member": "Mo((CH3)3CN)2(N(CH3)2)2", "note": "In the model all sites are alike, and each fragment and top has the best place that was found, so on this face every site can act as the step's edge, and the terraces have no paths of their own. The precursor's carbon has no sink in the model's main runs, so any that stays shuts the face, and limits the growth by assumption. A lack of deposition by the precursor alone, or a window's upper end, is therefore no sign that it's stable. In the other limit, if its carbon can also become graphite with no barrier, which may be too easy, the precursor alone first goes on depositing at 325 °C in rev-vdW-DF2. Only bare C atoms and chains become graphite, so any other fragments can jam the face, and delay that by over 100 K. Near or below the simulated amounts of C* and N*, DFT's layers rebuild the face or react, so their saturation is unsure, and a real face may go on reacting.", "rev-vdW-DF2": 0.0, "r²SCAN+rVV10": 0.0, "optB88-vdW": 0.0, "RPBE": 0.0}, {"member": "Mo(C6H6)2", "note": "In the model all sites are alike, and each fragment and top has the best place that was found, so on this face every site can act as the step's edge, and the terraces have no paths of their own. As the precursor lands, a ligand already lets go of much of its hold on the metal, so its binding includes that, and its first barriers aren't those of the whole molecule. Whether a search finds such a form is partly chance, and can make similar precursors' binding differ by over 2 eV. The precursor's carbon has no sink in the model's main runs, so any that stays shuts the face, and limits the growth by assumption. A lack of deposition by the precursor alone, or a window's upper end, is therefore no sign that it's stable. In the other limit, if its carbon can also become graphite with no barrier, which may be too easy, the precursor alone first goes on depositing at 150 °C in rev-vdW-DF2. Only bare C atoms and chains become graphite, so any other fragments can jam the face, and delay that by over 100 K. Near or below the simulated amounts of C* and N*, DFT's layers rebuild the face or react, so their saturation is unsure, and a real face may go on reacting.", "rev-vdW-DF2": 0.0, "r²SCAN+rVV10": 0.0, "optB88-vdW": 0.0, "RPBE": 0.0}, {"member": "Mo(CH2CHCH2)Cp(CO)2", "note": "In the model all sites are alike, and each fragment and top has the best place that was found, so on this face every site can act as the step's edge, and the terraces have no paths of their own. As the precursor lands, a ligand already lets go of much of its hold on the metal, so its binding includes that, and its first barriers aren't those of the whole molecule. Whether a search finds such a form is partly chance, and can make similar precursors' binding differ by over 2 eV. The precursor's carbon has no sink in the model's main runs, so any that stays shuts the face, and limits the growth by assumption. A lack of deposition by the precursor alone, or a window's upper end, is therefore no sign that it's stable. In the other limit, if its carbon can also become graphite with no barrier, which may be too easy, the precursor alone first goes on depositing at 150 °C in rev-vdW-DF2. Only bare C atoms and chains become graphite, so any other fragments can jam the face, and delay that by over 100 K. Near or below the simulated amounts of C* and N*, DFT's layers rebuild the face or react, so their saturation is unsure, and a real face may go on reacting.", "rev-vdW-DF2": 0.0, "r²SCAN+rVV10": 0.0, "optB88-vdW": 0.0, "RPBE": 0.0}, {"member": "Mo(CO)6", "note": "In the model all sites are alike, and each fragment and top has the best place that was found, so on this face every site can act as the step's edge, and the terraces have no paths of their own. The precursor's carbon has no sink in the model's main runs, so any that stays shuts the face, and limits the growth by assumption. A lack of deposition by the precursor alone, or a window's upper end, is therefore no sign that it's stable. In the other limit, if its carbon can also become graphite with no barrier, which may be too easy, the precursor alone first goes on depositing at 100 °C in rev-vdW-DF2. Only bare C atoms and chains become graphite, so any other fragments can jam the face, and delay that by over 100 K. Only thresholds tell the two apart, so it may still rise in step with the dose. Near or below the simulated amounts of C* and N*, DFT's layers rebuild the face or react, so their saturation is unsure, and a real face may go on reacting.", "rev-vdW-DF2": 0.0, "r²SCAN+rVV10": 0.0, "optB88-vdW": 0.0, "RPBE": 0.0}, {"member": "Mo(N(CH3)2)4", "note": "In the model all sites are alike, and each fragment and top has the best place that was found, so on this face every site can act as the step's edge, and the terraces have no paths of their own. The precursor's carbon has no sink in the model's main runs, so any that stays shuts the face, and limits the growth by assumption. A lack of deposition by the precursor alone, or a window's upper end, is therefore no sign that it's stable. In the other limit, if its carbon can also become graphite with no barrier, which may be too easy, the precursor alone first goes on depositing at 300 °C in rev-vdW-DF2. Only bare C atoms and chains become graphite, so any other fragments can jam the face, and delay that by over 100 K. Near or below the simulated amounts of C* and N*, DFT's layers rebuild the face or react, so their saturation is unsure, and a real face may go on reacting.", "rev-vdW-DF2": 0.0, "r²SCAN+rVV10": 0.0, "optB88-vdW": 0.0, "RPBE": 0.0}, {"member": "Mo(PhEt)2", "note": "In the model all sites are alike, and each fragment and top has the best place that was found, so on this face every site can act as the step's edge, and the terraces have no paths of their own. As the precursor lands, a ligand already lets go of much of its hold on the metal, so its binding includes that, and its first barriers aren't those of the whole molecule. Whether a search finds such a form is partly chance, and can make similar precursors' binding differ by over 2 eV. The precursor's carbon has no sink in the model's main runs, so any that stays shuts the face, and limits the growth by assumption. A lack of deposition by the precursor alone, or a window's upper end, is therefore no sign that it's stable. Only bare C atoms and chains become graphite, so any other fragments can jam the face, and delay that by over 100 K. Growth counts as self-limited at 525 °C in RPBE, though it's unlimited at a lower temperature. Only thresholds tell the two apart, so it may still rise in step with the dose. Near or below the simulated amounts of C* and N*, DFT's layers rebuild the face or react, so their saturation is unsure, and a real face may go on reacting.", "rev-vdW-DF2": 0.0, "r²SCAN+rVV10": 0.0, "optB88-vdW": 0.0, "RPBE": 0.0}, {"member": "MoCl4", "note": "In the model all sites are alike, and each fragment and top has the best place that was found, so on this face every site can act as the step's edge, and the terraces have no paths of their own. Up to 400 °C the film is etched as MoCl3 in only some functionals (325 to 400 °C in RPBE), so that may be their error. At 325 °C that gas's vapour pressure is about 1e-6 Pa in rev-vdW-DF2, 1e-6 Pa in r²SCAN+rVV10, 1e-7 Pa in optB88-vdW and 1e7 Pa in RPBE. Near or below the simulated amounts of N*, DFT's layers rebuild the face or react, so their saturation is unsure, and a real face may go on reacting.", "rev-vdW-DF2": 0.0, "r²SCAN+rVV10": 0.0, "optB88-vdW": 0.0, "RPBE": 0.0}, {"member": "MoCl5", "note": "In the model all sites are alike, and each fragment and top has the best place that was found, so on this face every site can act as the step's edge, and the terraces have no paths of their own. Up to 400 °C the film is etched as MoCl4 in only some functionals (250 to 400 °C in RPBE), so that may be their error. Near or below the simulated amounts of N*, DFT's layers rebuild the face or react, so their saturation is unsure, and a real face may go on reacting.", "rev-vdW-DF2": 0.0, "r²SCAN+rVV10": 0.0, "optB88-vdW": 0.0, "RPBE": 0.0}, {"member": "MoCp(CO)2(NO)", "note": "In the model all sites are alike, and each fragment and top has the best place that was found, so on this face every site can act as the step's edge, and the terraces have no paths of their own. The precursor's carbon has no sink in the model's main runs, so any that stays shuts the face, and limits the growth by assumption. A lack of deposition by the precursor alone, or a window's upper end, is therefore no sign that it's stable. In the other limit, if its carbon can also become graphite with no barrier, which may be too easy, the precursor alone first goes on depositing at 525 °C in rev-vdW-DF2. Only bare C atoms and chains become graphite, so any other fragments can jam the face, and delay that by over 100 K. Near or below the simulated amounts of C* and N*, DFT's layers rebuild the face or react, so their saturation is unsure, and a real face may go on reacting.", "rev-vdW-DF2": 0.0, "r²SCAN+rVV10": 0.0, "optB88-vdW": 0.0, "RPBE": 0.0}, {"member": "MoF6", "note": "In the model all sites are alike, and each fragment and top has the best place that was found, so on this face every site can act as the step's edge, and the terraces have no paths of their own. Up to 400 °C the film is etched as MoF5 in only some functionals (350 °C in rev-vdW-DF2; 325 to 400 °C in optB88-vdW; 250 to 375 °C in RPBE), so that may be their error. Up to 400 °C the film is etched as MoF4 in only some functionals (400 °C in RPBE), so that may be their error. Near or below the simulated amounts of N*, DFT's layers rebuild the face or react, so their saturation is unsure, and a real face may go on reacting.", "rev-vdW-DF2": 0.0, "r²SCAN+rVV10": 0.0, "optB88-vdW": 0.0, "RPBE": 0.0}, {"member": "MoH2Cp2", "note": "In the model all sites are alike, and each fragment and top has the best place that was found, so on this face every site can act as the step's edge, and the terraces have no paths of their own. As the precursor lands, a ligand already lets go of much of its hold on the metal, so its binding includes that, and its first barriers aren't those of the whole molecule. Whether a search finds such a form is partly chance, and can make similar precursors' binding differ by over 2 eV. The precursor's carbon has no sink in the model's main runs, so any that stays shuts the face, and limits the growth by assumption. A lack of deposition by the precursor alone, or a window's upper end, is therefore no sign that it's stable. In the other limit, if its carbon can also become graphite with no barrier, which may be too easy, the precursor alone first goes on depositing at 150 °C in rev-vdW-DF2. Only bare C atoms and chains become graphite, so any other fragments can jam the face, and delay that by over 100 K. Near or below the simulated amounts of C* and N*, DFT's layers rebuild the face or react, so their saturation is unsure, and a real face may go on reacting.", "rev-vdW-DF2": 0.0, "r²SCAN+rVV10": 0.0, "optB88-vdW": 0.0, "RPBE": 0.0}, {"member": "MoO2(acac)2", "note": "In the model all sites are alike, and each fragment and top has the best place that was found, so on this face every site can act as the step's edge, and the terraces have no paths of their own. As the precursor lands, a ligand already lets go of much of its hold on the metal, so its binding includes that, and its first barriers aren't those of the whole molecule. Whether a search finds such a form is partly chance, and can make similar precursors' binding differ by over 2 eV. The precursor's carbon has no sink in the model's main runs, so any that stays shuts the face, and limits the growth by assumption. A lack of deposition by the precursor alone, or a window's upper end, is therefore no sign that it's stable. In the other limit, if its carbon can also become graphite with no barrier, which may be too easy, the precursor alone first goes on depositing at 500 °C in rev-vdW-DF2. Only bare C atoms and chains become graphite, so any other fragments can jam the face, and delay that by over 100 K. Near or below the simulated amounts of C* and N*, DFT's layers rebuild the face or react, so their saturation is unsure, and a real face may go on reacting.", "rev-vdW-DF2": 0.0, "r²SCAN+rVV10": 0.0, "optB88-vdW": 0.0, "RPBE": 0.0}, {"member": "MoO2Br2", "note": "In the model all sites are alike, and each fragment and top has the best place that was found, so on this face every site can act as the step's edge, and the terraces have no paths of their own. Near or below the simulated amounts of N* and O*, DFT's layers rebuild the face or react, so their saturation is unsure, and a real face may go on reacting.", "rev-vdW-DF2": 0.0, "r²SCAN+rVV10": 0.0, "optB88-vdW": 0.0, "RPBE": 0.0}, {"member": "MoO2Cl2", "note": "In the model all sites are alike, and each fragment and top has the best place that was found, so on this face every site can act as the step's edge, and the terraces have no paths of their own. Near or below the simulated amounts of N* and O*, DFT's layers rebuild the face or react, so their saturation is unsure, and a real face may go on reacting.", "rev-vdW-DF2": 0.0, "r²SCAN+rVV10": 0.0, "optB88-vdW": 0.0, "RPBE": 0.0}, {"member": "MoO2I2", "note": "In the model all sites are alike, and each fragment and top has the best place that was found, so on this face every site can act as the step's edge, and the terraces have no paths of their own. MoO3 leaves as fast as its vapour pressure in the model allows at 650 °C in rev-vdW-DF2. That rate is an upper bound, and the pressure can be several powers of ten off, so any etching, onset or end of growth there is unsure. In rev-vdW-DF2 MoO2I2's dose is over 10,000 times its vapour pressure at 50 to 75 °C, so it would probably just condense there. The model doesn't let it, so any growth there may be false. Near or below the simulated amounts of N* and O*, DFT's layers rebuild the face or react, so their saturation is unsure, and a real face may go on reacting.", "rev-vdW-DF2": 0.0, "r²SCAN+rVV10": 0.0, "optB88-vdW": 0.0, "RPBE": 0.0}, {"member": "MoOCl4", "note": "In the model all sites are alike, and each fragment and top has the best place that was found, so on this face every site can act as the step's edge, and the terraces have no paths of their own. Up to 400 °C the film is etched as MoOCl3 in only some functionals (225 to 400 °C in RPBE), so that may be their error. Up to 400 °C the film is etched as MoO2Cl2 in only some functionals (200 °C in RPBE), so that may be their error. Near or below the simulated amounts of N* and O*, DFT's layers rebuild the face or react, so their saturation is unsure, and a real face may go on reacting.", "rev-vdW-DF2": 0.0, "r²SCAN+rVV10": 0.0, "optB88-vdW": 0.0, "RPBE": 0.0}], "agreement": {"margin": 25.0, "all methods but RPBE": {"on_each_member's_sign": {"agree": 0, "disagree": 0, "too_close_to_tell": 16}, "on_each_pair's_order": {"agree": 0, "disagree": 0, "too_close_to_tell": 120}}, "all methods": {"on_each_member's_sign": {"agree": 0, "disagree": 0, "too_close_to_tell": 16}, "on_each_pair's_order": {"agree": 0, "disagree": 0, "too_close_to_tell": 120}}, "r²SCAN+rVV10 against rev-vdW-DF2": {"on_each_member's_sign": {"agree": 0, "disagree": 0, "too_close_to_tell": 16}, "on_each_pair's_order": {"agree": 0, "disagree": 0, "too_close_to_tell": 120}, "mean_difference": 0.0, "mean_absolute_difference_as_percent_of_the_mean_size": null, "mean_absolute_difference_in_changes_between_members_as_percent_of_their_mean_size": null}, "optB88-vdW against rev-vdW-DF2": {"on_each_member's_sign": {"agree": 0, "disagree": 0, "too_close_to_tell": 16}, "on_each_pair's_order": {"agree": 0, "disagree": 0, "too_close_to_tell": 120}, "mean_difference": 0.0, "mean_absolute_difference_as_percent_of_the_mean_size": null, "mean_absolute_difference_in_changes_between_members_as_percent_of_their_mean_size": null}, "RPBE against rev-vdW-DF2": {"on_each_member's_sign": {"agree": 0, "disagree": 0, "too_close_to_tell": 16}, "on_each_pair's_order": {"agree": 0, "disagree": 0, "too_close_to_tell": 120}, "mean_difference": 0.0, "mean_absolute_difference_as_percent_of_the_mean_size": null, "mean_absolute_difference_in_changes_between_members_as_percent_of_their_mean_size": null}}}]}